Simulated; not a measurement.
{"title": "Diffusion of Br through Rh, as an interstitial", "series": ["Br in elemental metals, between the sites", "Light impurities in Rh, between the sites"], "method": "Plane-wave PAW DFT in VASP 6.6.1, in a neutral periodic cell of the ideal crystal, of fixed size, with no spin–orbit coupling. The supercells have no spin, though PBEsol tested the guest's main structures for a moment. The learned potentials PET-OMat-S 1.0 and PET-MAD-S 1.6 proposed structures and shaped the optimiser's steps, and give none of the values. r²SCAN relaxed them with quicker settings: a coarse 2×2×2 k-mesh, a smearing of 0.2 eV, a cutoff of 400 eV, and softer PAW datasets, some with fewer semicore shells. Those also gave the guest's force constants, by central differences with the host held still. Its final energies are single points at 500 eV, with the recommended or harder datasets, on a 5×5×5 mesh in the coarse mesh's density (Harris's energy), extrapolated from a smearing of 0.1 eV to none. For those each structure was given any symmetry that it had within 0.1 Å, and stretched to those datasets' lattice, which was relaxed at 800 eV. r²SCAN+rVV10, PBEsol and RPBE gave single points at those structures on the coarse mesh, stretched to each one's own lattice (for r²SCAN+rVV10 only to first order, by the pressure), and take r²SCAN's correction for the mesh and its force constants. Each relaxed its own gases and elements.", "search": "Between them the potentials found 6 forms and tried 52 paths. r²SCAN's runs on those that could matter numbered 4 for single points, 1 for relaxations and 2 for searches for saddles. Each new saddle that converged was followed down to its ends. Twenty random cases were searched again, harder and from another seed but with the same potentials. They gave no path that was over 0.02 eV (1%) lower. The guest may push out a host atom that stays near, but the crystal has no other defect. In a real film, grain boundaries are often much faster than the lattice.", "definitions": "A migration barrier is the highest saddle of the lowest path found on which the guest can travel without end in those directions, over its lowest form. Directions are on the conventional cell's three axes. The diffusivity is a lone interstitial's, from harmonic transition-state theory for each hop found, summed over the crystal's network of them. It counts only the guest's own vibrations, and leaves out the host's, tunnelling, recrossing, expansion, melting and changes of phase. The theory fails where a barrier is under a few kT, and an error of 0.1 eV is 0.75 decades at 400 °C. The activation energy and D₀ are those of the tangent to ln D against 1/kT. The permeability is the interstitials' steady flux times a film's thickness, with 1 bar of each named gas on one side and no guest on the other. It assumes a dilute solution, surfaces in equilibrium with the gases, and that no compound of the guest forms, so under a reactive gas it's only a coefficient, to be scaled down to the guest's real activity. A relaxation volume is the defect's swelling of the crystal at a fixed shape: the rise in the cell's pressure times its volume, over the bulk modulus for an even scaling of the perfect crystal. A free crystal's can differ much where the crystal is anisotropic or its atoms shift under pressure, and a small one even in sign. The strain energy is roughly what the even swelling would release, and hasn't been taken off.", "known_errors": "We found no sound measurement for this sort of guest and host, so these values are unchecked. In tests, a still finer mesh moved barriers by up to 0.04 eV (3%) in eight cases, harder datasets at 600 eV by up to 0.01 eV (1%) in six, and a self-consistent density by as much in five. The fine mesh's own correction can be 0.2 eV (about 10%), so the path that the coarse one chose may not be quite the lowest. The cell's size wasn't tested. Relaxation volumes come from the coarse mesh, and were up to 12% off for five interstitials, and probably about 20% for copper's vacancy, though one doubtful test gave 50%. A hop that seemed to lie well under the highest had only one single point, which can miss its top.", "doubts": ["Some of these results are doubtful; see the notes after them."], "host": {"name": "Rh", "structure": "face-centred cubic", "space_group": "Fm-3m (225)", "r²SCAN lattice constants, Å": [3.806, 3.806, 3.806], "r²SCAN bulk modulus, under a uniform stretch with no relaxation, GPa": 282, "supercell": "108 sites, about 11 Å or more from their images"}, "traps": "In r²SCAN, a vacancy binds this guest by 5.97 eV. With vacancies in equilibrium, r²SCAN has only about 10^-33 of the guests as interstitials at 400 °C. So a measured diffusivity would be that much lower, unless the guest moves faster with vacancies, which wasn't calculated. Such traps lower the effective diffusivity, but not the steady permeation by interstitials.", "values": {"migration barrier in all three dimensions, eV": {"static": {"r²SCAN": 1.28, "r²SCAN+rVV10": 1.33, "PBEsol": 1.43, "RPBE": 1.22}, "with zero-point energies": {"r²SCAN": 1.27, "r²SCAN+rVV10": 1.31, "PBEsol": 1.42, "RPBE": 1.21}}, "agreement": "r²SCAN, r²SCAN+rVV10, PBEsol and RPBE put the lowest static barrier from 1.22 to 1.43 eV, a spread of 16% of r²SCAN's value.", "diffusivity": {"log₁₀ D, with D in m²/s": {"100 °C": {"r²SCAN": -23.1, "r²SCAN+rVV10": -23.7, "PBEsol": -25.0, "RPBE": -22.3}, "400 °C": {"r²SCAN": -15.4, "r²SCAN+rVV10": -15.7, "PBEsol": -16.4, "RPBE": -14.9}, "800 °C": {"r²SCAN": -11.8, "r²SCAN+rVV10": -12.0, "PBEsol": -12.4, "RPBE": -11.5}}, "activation energy at 400 °C, eV": {"r²SCAN": 1.29, "r²SCAN+rVV10": 1.33, "PBEsol": 1.43, "RPBE": 1.23}, "log₁₀ D₀ at 400 °C, with D₀ in m²/s": {"r²SCAN": -5.7, "r²SCAN+rVV10": -5.7, "PBEsol": -5.7, "RPBE": -5.7}}, "log₁₀ of the permeability, in atoms m⁻¹ s⁻¹": {"under Br₂": {"100 °C": {"r²SCAN": -95.1, "r²SCAN+rVV10": -96.2, "PBEsol": -98.3, "RPBE": -91.5}, "400 °C": {"r²SCAN": -44.8, "r²SCAN+rVV10": -45.4, "PBEsol": -46.5, "RPBE": -42.8}, "800 °C": {"r²SCAN": -21.4, "r²SCAN+rVV10": -21.8, "PBEsol": -22.5, "RPBE": -20.1}}, "under HBr and H₂": {"100 °C": {"r²SCAN": -102.8, "r²SCAN+rVV10": -103.8, "PBEsol": -105.8, "RPBE": -98.3}, "400 °C": {"r²SCAN": -49.2, "r²SCAN+rVV10": -49.8, "PBEsol": -50.9, "RPBE": -46.8}, "800 °C": {"r²SCAN": -24.3, "r²SCAN+rVV10": -24.7, "PBEsol": -25.4, "RPBE": -22.8}}}}, "the lowest form, in r²SCAN": {"form": "The guest lies 1.9 Å from the nearest site, which is one of Rh.", "guest's nearest atoms' distances, Å": {"Rh": [2.25, 2.25, 2.25, 2.26, 2.26, 2.26]}, "guest's Bader charge, e": -0.02, "guest's Bader volume, Å³": 12.2, "quanta of the guest's vibrations, meV": [36, 36, 36], "relaxation volume, Å³": 27.3, "strain energy of the fixed cell, eV": 0.44, "atoms around the guest (x y z from it, Å)": "Rh 0.00 0.00 -2.25; Rh 0.00 0.00 2.25; Rh -2.25 0.00 0.00; Rh 2.25 0.00 0.00; Rh 0.00 -2.25 0.00; Rh 0.00 2.25 0.00; Rh -1.92 -1.92 -1.92; Rh -1.92 1.92 -1.92; Rh 1.92 -1.92 -1.92; Rh 1.92 1.92 -1.92; Rh -1.92 -1.92 1.92; Rh -1.92 1.92 1.92; Rh 1.92 -1.92 1.92; Rh 1.92 1.92 1.92"}, "the highest saddle for travel in all three dimensions, in r²SCAN": {"on a hop in which": "the guest moves 1.64 Å", "form": "The guest lies 1.25 Å from the nearest site, which is one of Rh. Site with no atom of its own within 0.7 Å: Rh (1.2 Å from the guest). An atom of Rh (2.2 Å from the guest) lies off the sites, or shares one.", "guest's nearest atoms' distances, Å": {"Rh": [2.15, 2.18, 2.18, 2.33, 2.76, 2.76]}, "guest's Bader charge, e": -0.03, "guest's Bader volume, Å³": 13.1, "quanta of the guest's vibrations across the path, meV": [37, 43], "relaxation volume, Å³": 30.0, "strain energy of the fixed cell, eV": 0.53, "atoms around the guest (x y z from it, Å)": "Rh -0.81 -0.81 1.82; Rh 1.65 -0.79 -1.20; Rh -0.79 1.65 -1.20; Rh 1.47 1.47 1.06; Rh -2.51 -0.57 -0.98; Rh -0.57 -2.51 -0.98; Rh -2.49 1.33 1.00; Rh 1.33 -2.49 1.00; Rh -0.57 -0.57 -2.91; Rh 1.47 -0.55 2.93; Rh -0.55 1.47 2.93; Rh 1.34 1.34 -2.87; Rh 3.27 -0.58 0.96; Rh -0.58 3.27 0.96"}, "path": {"about": "These hops can be repeated without end, with any steps between forms that differ by under 0.35 Å, which are taken to have no barrier and aren't listed. Energies here are r²SCAN's with the quicker settings, which can be 0.1 eV or more off, over form A, which is the lowest. A form with no energy wasn't fully relaxed in DFT, and its shape may be a learned potential's.", "forms": {"A": {"energy, eV": 0.0, "form": "The guest lies 1.9 Å from the nearest site, which is one of Rh.", "guest's nearest atoms' distances, Å": {"Rh": [2.25, 2.25, 2.25, 2.26, 2.26, 2.26]}}, "B": {"energy, eV": null, "form": "The guest lies 1.64 Å from the nearest site, which is one of Rh.", "guest's nearest atoms' distances, Å": {"Rh": [2.15, 2.15, 2.15, 2.15]}}}, "hops": [{"from": "A", "to": "B", "in which": "the guest moves 1.64 Å", "top, eV": 1.2}, {"from": "B", "to": "A", "in which": "the guest moves 1.64 Å", "top, eV": 1.2}]}, "notes_on_the_results": {"doubts": ["The fixed cell holds 0.44 eV of strain with the lowest interstitial, and in a larger one its energy would probably be lower by half of that or more.", "The fixed cell holds 0.53 eV of strain with the highest saddle, and in a larger one its energy would probably be lower by half of that or more."]}, "run_times": ["a perfect crystal, relaxed in r²SCAN in VASP, 3 runs (1 atoms): 52 to 137 s each on 32 vCPUs (AMD EPYC, Intel Xeon).", "a perfect crystal, relaxed in PBEsol in VASP, 2 runs (1 atoms): 45 to 50 s each on 32 vCPUs (AMD EPYC).", "a perfect crystal, relaxed in RPBE in VASP, 2 runs (1 atoms): 49 s each on 32 vCPUs (AMD EPYC).", "a perfect crystal, relaxed in r²SCAN+rVV10 in VASP, 2 runs (1 atoms): 92 to 98 s each on 32 vCPUs (AMD EPYC).", "a reference gas, relaxed in r²SCAN in VASP, with its vibrations, 3 runs (2 atoms): 171 to 225 s each on 16 vCPUs (AMD EPYC).", "a reference gas, relaxed in PBEsol in VASP, with its vibrations, 3 runs (2 atoms): 78 to 195 s each on 16 vCPUs (AMD EPYC).", "a reference gas, relaxed in RPBE in VASP, with its vibrations, 3 runs (2 atoms): 80 to 177 s each on 16 vCPUs (AMD EPYC).", "a reference gas, relaxed in r²SCAN+rVV10 in VASP, with its vibrations, 3 runs (2 atoms): 389 to 766 s each on 16 vCPUs (AMD EPYC).", "single points in r²SCAN and r²SCAN+rVV10 in VASP, with Bader charges by critic2, and r²SCAN's levels on the fine mesh, 4 runs (108 to 109 atoms): 3,563 to 7,201 s each on 32 vCPUs (AMD EPYC, Intel Xeon).", "a PBEsol single point in VASP, on the coarse mesh, 4 runs (108 to 109 atoms): 848 to 1,181 s each on 16 vCPUs (AMD EPYC, Intel Xeon).", "a RPBE single point in VASP, on the coarse mesh, 4 runs (108 to 109 atoms): 1,239 to 2,014 s each on 16 vCPUs (AMD EPYC, Intel Xeon).", "a search for forms and paths with the learned potential PET-OMat-S 1.0, which only proposes structures (109 atoms): 551 s on 8 vCPUs (AMD EPYC).", "a search for forms and paths with the learned potential PET-MAD-S 1.6, which only proposes structures (109 atoms): 800 s on 8 vCPUs (AMD EPYC).", "the choice of the next runs, with any further paths from the learned potential PET-OMat-S 1.0, 3 runs: 2 s each on 4 vCPUs (AMD EPYC, Intel Xeon).", "a r²SCAN single point in VASP, to screen a proposed structure, 4 runs (109 atoms): 873 to 1,141 s each on 16 vCPUs (AMD EPYC).", "a r²SCAN relaxation in VASP, with the guest's force constants (109 atoms): 2,567 s on 32 vCPUs (AMD EPYC).", "a r²SCAN search for a saddle in VASP, with the guest's force constants and a descent to its ends, 2 runs (109 atoms): 6,607 to 7,088 s each on 32 vCPUs (AMD EPYC).", "PBEsol single points in VASP, with and without spin, 2 runs (109 atoms): 2,070 to 3,181 s each on 16 vCPUs (AMD EPYC)."]}